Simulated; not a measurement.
{"material": "P6₃/mcm Ti₅Si₃(10-10) on P2/c ZnWO₄(110)", "family": "metals on semiconductors and insulators", "design": {"substrate": "ZnWO4", "film": "Ti5Si3", "fit": 1}, "method": "One abrupt interface between two stoichiometric slabs in vacuum, at 0 K, with the film strained to the substrate. Indices are on the axes of each space group's standard setting. Each crystal was relaxed beforehand in r²SCAN+rVV10 in VASP. The learned potential PET-MAD ranked its faces and endings, and with D3 chose the arrangement, and but for magnetic metals and some other magnets set the film's thinning and inner displacements and each slab's far face, which DFT holds as they are. r²SCAN+rVV10 in our DFT code (PAW, 480 eV, dipole correction) relaxed up to 6 Å on each side of the interface, and the same atoms of each slab alone, for up to three pairs of endings. The values are those of the pair with the highest work of separation less the cost of its two cuts, which is the potential's less what the bare slabs gain in DFT. Band edges are those of the unstrained bulk crystals in HSE06, plus any spin–orbit shift from r²SCAN in VASP, lined up by the atoms' potentials in each slab's middle, and followed to the interface along any field there.", "check_against_measurements": {"summary": "The barriers were compared with published measurements on 249 pairs, whatever face was measured and with a pair's two barriers related by its measured gap, and were 0.45 eV off for electrons and 0.53 for holes (root mean square), with the largest misses on wide gaps. Their differences between two substrates under one metal beat predicting none, though for electrons only narrowly without the gaps of over 5 eV, but those between two metals on one substrate didn't: they were 0.44 eV off against 0.38, though 70% of those measured at 0.2 eV or more had the right sign. The works were compared with those of 62 pairs, mostly from liquid drops on ceramics or glass and then raised by 28% (the median by which the solid metals' calculated surface energies exceed their liquids' measured surface tensions), and were 0.76 J/m² too high on average, most of all on nitrides, SiC and diamond, and their differences were worse than predicting none (1.04 against 0.54 J/m²). The dipole is unchecked. Where two metals' barriers were calculated to differ by 0.65 eV or more, the measured difference was typically a third of that, so a ranking of metals is the calculation's, and may not hold in real contacts. The 25 electron barriers that were calculated at 0.6 eV or less, with 1.5 eV or more for holes, were 0.5 eV too low on average. About a fifth of the library was added after this comparison: most of its magnets, ordered alloys and semimetals, every crystal of over 24 atoms, and those with Pr, Nd or a noble gas. Eleven electron barriers with those metals, seven of them Cr's, were then 0.77 eV off, or 0.43 without Cr on BN, which was 2.2 eV too low. Three more were stopped unfinished.", "properties": {"electron barrier": {"bar": "missed, with an error in a change of substrate of 0.63 eV, against a bar of 0.40 and 1.31 for predicting no change", "least_change_taken_as_resolved": "0.65 eV"}, "hole barrier": {"bar": "missed, with an error in a change of substrate of 0.80 eV, against a bar of 0.40 and 1.71 for predicting no change", "least_change_taken_as_resolved": "0.8 eV"}}, "failed": {"a barrier's change between two metals on one substrate": "an error of 0.44 eV, against a bar of 0.40 and 0.38 for predicting no change", "work of separation": "an error in a change of 1.04 J/m², against a bar of 0.45 and 0.54 for predicting no change"}}, "known_limit": "Against measurements of liquid metals on crystals with a gap, this method's works of separation did worse than predicting no change. They are those of ideal, clean faces, and can be many times the measured ones, above all on diamond, SiC and nitrides.", "warnings": ["Nothing tests how far the two crystals would react in time, or whether this interface could be grown. Other faces, endings or oxygen contents can give very different values."], "caution": "Some of these results are doubtful; see the notes after them.", "substrate": {"formula": "ZnWO4", "space_group": "P2/c", "lattice_lengths_A": [4.661, 5.689, 4.908], "face": "(110)", "cells_in_the_ending": 1, "outer_planes_before_relaxing": "ZnWO₂, O₂ at 0.8 Å, O₂ at 2.0 Å, ZnWO₂ at 2.7 Å", "on_the_relaxed_bare_face": "each element's outermost atom lies at a depth of 0.0 Å for O, 1.0 Å for W and 1.1 Å for Zn", "hse06_gap_eV": 4.35, "r2scan_rvv10_gap_without_spin_orbit_coupling_eV": 3.26, "spin_orbit_coupling_included": true, "bare_ionisation_energy_eV": 9.31, "bare_electron_affinity_eV": 4.97}, "film": {"formula": "Ti5Si3", "space_group": "P6_3/mcm", "lattice_lengths_A": [7.44, 7.44, 5.104], "face": "(10-10)", "cells_in_the_ending": 1, "outer_planes_before_relaxing": "Ti₂, Ti₂ at 0.5 Å, Si₂ at 0.9 Å, Si₂ at 2.3 Å", "on_the_relaxed_bare_face": "each element's outermost atom lies at a depth of 0.0 Å for Ti and 0.8 Å for Si", "note": "The lattice lengths are the unstrained crystal's, and the bare levels the strained film's.", "bare_work_function_eV": 4.02}, "fit": "1 cell of Ti₅Si₃(10-10) on 1 of ZnWO₄(110), with [0001] along [001], in 36.1 Å² and 92 atoms; the film is strained by −1.1% and −3.9% in the plane and +1.4% along its normal", "values": {"electron_barrier_eV": 0.32, "hole_barrier_eV": 4.03, "work_of_separation_J_per_m2": 3.27, "shortest_distance_across_A": 1.95, "interface_dipole_eV": -1.27}, "standard_errors": {"work_of_separation_J_per_m2": 0.04, "electron_barrier_eV": 0.21, "hole_barrier_eV": 0.21, "interface_dipole_eV": 0.2, "shortest_distance_across_A": 0.04}, "definitions": {"electron_barrier_eV": "The substrate's conduction edge less the Fermi level.", "hole_barrier_eV": "The Fermi level less the substrate's valence edge.", "work_of_separation_J_per_m2": "The energy to part the interface into two relaxed slabs, with the film still strained.", "shortest_distance_across_A": "The shortest distance between an atom of the substrate and one of the film.", "interface_dipole_eV": "How far joining raises the film's levels against the substrate's, from where a common vacuum level puts them.", "standard_errors": "Rough allowances for tied endings, a field in a slab, charge in r²SCAN's bands or a semimetal's gap on the k-mesh. They aren't statistical, and leave out the method's own error."}, "search": ["the learned potential PET-MAD, with D3's dispersion, relaxed 48 placings of 6 pairs of endings, and has a work of separation of 3.19 J/m² for this one", "ZnWO₄ ends, before relaxing and in one cell of its face, in ZnWO₂, O₂ at 0.8 Å, O₂ at 2.0 Å, ZnWO₂ at 2.7 Å", "Ti₅Si₃ ends, before relaxing and in one cell of its face, in Ti₂, Ti₂ at 0.5 Å, Si₂ at 0.9 Å, Si₂ at 2.3 Å"], "other_endings": ["in the same DFT with ZnWO₄ ending in O, O at 1.1 Å, ZnWO₂ at 1.8 Å, ZnWO₂ at 2.8 Å (the cut goes through a plane of O₂, and leaves it partly filled, with O), which ranks 0.03 J/m² behind: electron barrier 0.17 eV, hole barrier 4.17 eV, dipole −1.36 eV and work of separation 3.18 J/m², with a bare ionisation energy of 9.55 eV for ZnWO₄ and Ti–O nearest across (its joined cell's furthest atom, of O, moved 1.00 Å; less sure, for charge in r²SCAN's own bands and the start of a reaction or of mixing)", "in the same DFT with ZnWO₄ ending in O, O at 1.1 Å, ZnWO₂ at 1.8 Å, ZnWO₂ at 2.8 Å (the cut goes through a plane of O₂, and leaves it partly filled, with O) and Ti₅Si₃ ending in Ti₂Si₂, Ti₂ at 1.6 Å, Ti₂ at 2.1 Å, Si₂ at 2.5 Å, which ranks 0.60 J/m² behind: electron barrier 0.21 eV, hole barrier 4.14 eV, dipole −1.48 eV and work of separation 2.63 J/m², with a bare ionisation energy of 9.55 eV for ZnWO₄, a bare work function of 3.93 eV for Ti₅Si₃ and Ti–O nearest across (its joined cell's furthest atom, of O, moved 0.45 Å; less sure, for charge in r²SCAN's own bands)", "another pair of endings ties with the first, in this ranking or in the potential's alone, so its values could have come first"], "bonding": "shortest distance across 1.95 Å (Ti–O, the film's atom first); contacts within 1.17 times their covalent radii and 0.7 Å of both atoms' shortest: Ti–O 19.4 per nm² at 1.95–2.26 Å, Ti–Zn 2.8 per nm² at 2.62 Å, Si–W 2.8 per nm² at 2.66 Å", "structure": {"cell_A": [[4.908, 0.0, 0.0], [-0.039, 7.354, 0.0], [0.0, 0.0, 43.2]], "symbols": "O O Zn W O O O O W Zn O O O O Zn W O O O O W Zn O O O O Zn W O O O O W Zn O O O O Zn W O O O O W Zn O O O O Zn W O O O O W Zn O O Ti Ti Si Si Ti Ti Ti Ti Si Si Si Si Ti Ti Ti Ti Ti Ti Si Si Ti Ti Ti Ti Si Si Si Si Ti Ti Ti Ti", "substrate_atoms": 60, "positions_from_the_learned_potential_A": [[4.23, 4.65, 6.74], [3.62, 1.73, 6.5], [4.06, 6.29, 7.6], [3.6, 3.13, 7.51], [1.92, 3.53, 7.9], [0.62, 0.1, 8.02], [4.44, 2.74, 9.08], [2.83, 6.39, 9.12], [1.32, 0.03, 9.64], [1.23, 3.64, 9.72], [2.06, 1.62, 9.9], [0.33, 5.46, 9.87], [4.67, 0.31, 10.71], [2.96, 4.18, 10.77], [3.75, 2.11, 10.94], [3.73, 5.77, 11.0], [2.17, 6.74, 11.47], [0.54, 3.07, 11.65], [4.48, 5.67, 12.61], [2.84, 1.99, 12.77], [1.29, 2.97, 13.27], [1.27, 6.63, 13.29], [2.03, 4.59, 13.49], [0.38, 1.06, 13.53], [4.64, 3.28, 14.34], [2.96, 7.1, 14.37], [3.72, 5.06, 14.57], [3.74, 1.37, 14.59], [2.19, 2.35, 15.1], [0.51, 6.03, 15.25], [4.48, 1.26, 16.22], [2.8, 4.94, 16.37], [1.25, 5.93, 16.88], [1.27, 2.23, 16.89], [2.03, 0.19, 17.1], [0.34, 4.02, 17.13], [4.6, 6.23, 17.94], [2.96, 2.7, 17.97], [3.72, 0.66, 18.18], [3.7, 4.32, 18.19], [2.15, 5.3, 18.7], [0.51, 1.63, 18.85], [4.43, 4.22, 19.84], [2.81, 0.52, 19.98], [1.29, 1.6, 20.45], [1.21, 5.19, 20.47], [2.04, 3.19, 20.69], [0.28, 7.01, 20.78], [4.68, 1.86, 21.62], [2.87, 5.63, 21.75], [3.85, 3.67, 21.83], [3.62, 7.27, 21.74], [2.18, 1.03, 22.21], [0.5, 4.79, 22.39], [4.08, 7.28, 23.55], [3.14, 3.4, 23.81], [1.65, 4.73, 23.87], [0.75, 1.11, 23.52], [1.67, 6.66, 24.1], [0.71, 2.94, 24.11], [4.45, 1.34, 36.54], [1.99, 4.88, 36.54], [4.44, 6.05, 36.7], [1.99, 0.18, 36.7], [4.44, 4.05, 35.07], [1.99, 2.16, 35.08], [0.75, 6.79, 34.51], [3.2, 6.79, 34.52], [1.98, 4.53, 34.08], [4.45, 1.68, 34.08], [4.44, 5.35, 32.72], [2.0, 0.87, 32.72], [0.76, 3.11, 32.3], [3.22, 3.11, 32.3], [1.98, 5.86, 31.78], [4.46, 0.36, 31.79], [4.43, 5.01, 30.15], [2.0, 1.21, 30.15], [4.46, 2.33, 30.17], [1.98, 3.89, 30.17], [4.46, 0.34, 28.6], [1.95, 5.91, 28.62], [0.77, 3.11, 28.02], [3.22, 3.11, 28.04], [2.03, 0.86, 27.57], [4.37, 5.37, 27.57], [4.48, 1.59, 26.34], [2.02, 4.66, 26.42], [0.74, 6.75, 25.8], [3.18, 6.84, 25.46], [2.08, 2.41, 25.44], [4.39, 4.0, 25.27]], "relaxed_positions_A": [[4.23, 4.65, 6.74], [3.62, 1.73, 6.5], [4.06, 6.29, 7.6], [3.6, 3.13, 7.51], [1.92, 3.53, 7.9], [0.62, 0.1, 8.02], [4.44, 2.74, 9.08], [2.83, 6.39, 9.12], [1.32, 0.03, 9.64], [1.23, 3.64, 9.72], [2.06, 1.62, 9.9], [0.33, 5.46, 9.87], [4.67, 0.31, 10.71], [2.96, 4.18, 10.77], [3.75, 2.11, 10.94], [3.73, 5.77, 11.0], [2.17, 6.74, 11.47], [0.54, 3.07, 11.65], [4.48, 5.67, 12.61], [2.84, 1.99, 12.77], [1.29, 2.97, 13.27], [1.27, 6.63, 13.29], [2.03, 4.59, 13.49], [0.38, 1.06, 13.53], [4.64, 3.28, 14.34], [2.96, 7.1, 14.37], [3.72, 5.06, 14.57], [3.74, 1.37, 14.59], [2.19, 2.35, 15.1], [0.51, 6.03, 15.25], [4.48, 1.26, 16.22], [2.8, 4.94, 16.37], [1.25, 5.93, 16.88], [1.27, 2.23, 16.89], [2.03, 0.19, 17.1], [0.34, 4.02, 17.13], [4.6, 6.23, 17.94], [2.96, 2.7, 17.97], [3.72, 0.66, 18.18], [3.7, 4.32, 18.19], [2.15, 5.3, 18.7], [0.51, 1.63, 18.85], [4.45, 4.21, 19.81], [2.81, 0.51, 19.97], [1.29, 1.58, 20.46], [1.23, 5.19, 20.5], [2.08, 3.16, 20.7], [0.31, 7.0, 20.77], [4.69, 1.84, 21.62], [2.93, 5.61, 21.7], [3.85, 3.63, 21.93], [3.64, 7.26, 21.77], [2.16, 0.97, 22.22], [0.57, 4.71, 22.36], [4.09, 7.25, 23.54], [3.09, 3.37, 23.88], [1.61, 4.7, 23.91], [0.82, 1.05, 23.64], [1.68, 6.58, 24.21], [0.69, 2.93, 24.18], [4.42, 1.35, 36.7], [1.96, 4.89, 36.7], [4.42, 6.05, 36.85], [1.96, 0.18, 36.85], [4.42, 4.06, 35.23], [1.97, 2.17, 35.23], [0.72, 6.79, 34.66], [3.17, 6.79, 34.67], [1.96, 4.54, 34.24], [4.43, 1.69, 34.24], [4.41, 5.35, 32.88], [1.98, 0.88, 32.87], [0.74, 3.12, 32.45], [3.19, 3.12, 32.45], [1.96, 5.87, 31.94], [4.43, 0.36, 31.95], [4.4, 5.02, 30.3], [1.99, 1.21, 30.3], [4.44, 2.34, 30.31], [1.94, 3.89, 30.31], [4.47, 0.34, 28.75], [1.94, 5.9, 28.76], [0.75, 3.09, 28.14], [3.2, 3.13, 28.18], [2.06, 0.85, 27.71], [4.37, 5.36, 27.68], [4.38, 1.59, 26.46], [2.01, 4.66, 26.54], [0.76, 6.8, 25.91], [3.2, 6.79, 25.57], [2.0, 2.39, 25.56], [4.35, 3.95, 25.38]], "largest_force_eV_per_A": 0.063}, "notes_on_the_results": {"warnings": ["The Fermi level has reached r²SCAN's own conduction band, whose carriers hold it back, so the barriers are less sure. The edges are read just behind the relaxed atoms."]}, "run_times": ["structure search with the learned potential PET-MAD and D3 (92 atoms): 304 s on 16 vCPUs (AMD EPYC).", "r²SCAN+rVV10 potentials and edges of a bulk crystal in our DFT code (12 atoms): 11 s on 16 vCPUs (Intel Xeon).", "HSE06 band edges of a bulk crystal in our DFT code (12 atoms): 9 s on 16 vCPUs (AMD EPYC).", "r²SCAN+rVV10 relaxation of a slab in our DFT code, 7 runs (32 to 92 atoms): 23 to 202 s each on 16 vCPUs (AMD EPYC, Intel Xeon).", "r²SCAN+rVV10 single point of a slab in our DFT code, 7 runs (32 to 92 atoms): 32 to 287 s each on 16 vCPUs (AMD EPYC, Intel Xeon)."]}